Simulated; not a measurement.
{"series": "Single impacts of Ar at 50 eV on bare W(110), along the normal", "what_changes": "the aim", "about": "These values are gathered from the members' own records, and the series may have further members that aren't given here. A pair of members is compared in the methods that have both. The methods disagree on it if two put it in opposite orders, each by more than any stated margin, and it's otherwise too close to tell if one is within that margin. Signs are counted likewise. A percentage is null where the mean size is within the margin. Agreement between methods doesn't show that they're right.", "quantities": [{"quantity": "the share of its energy that the projectile takes away, in %", "methods_and_checks": ["Each value is from one trajectory of a neutral atom into a slab at rest, by Born–Oppenheimer dynamics in VASP in the functional that is named. In r²SCAN this method passed our check against measured scattering and trapping of noble gases on Pt and W, which doesn't test damage or sputtering. The periodic cells are small, which can change what leaves and the damage. Such cells were tested against much larger ones with Ar, on a learned potential. Where either cell lost an atom off its top, both lost as many in about 70%. The counts of broken bonds differed by 28% of their mean. Bonds are judged by distance."], "members": [{"member": "a point 0.1 Å from the highest W atom", "note": "In r²SCAN: The Ar is reflected, and keeps 23.82 eV (47.6% of its energy). Nothing else leaves within 421 fs. No bond is left broken or new.", "r²SCAN": 47.6}, {"member": "a point 0.1 Å from the middle of the widest gap between the top atoms", "note": "In r²SCAN: The Ar is reflected, and keeps 9.25 eV (18.5% of its energy). Nothing else leaves within 633 fs. No bond is left broken or new.", "r²SCAN": 18.5}, {"member": "point 1 of an evenly scattered sequence", "note": "In r²SCAN: The Ar is reflected, and keeps 26.26 eV (52.5% of its energy). Nothing else leaves within 373 fs. No bond is left broken or new.", "r²SCAN": 52.5}, {"member": "point 2 of an evenly scattered sequence", "note": "In r²SCAN: The Ar is reflected, and keeps 13.42 eV (26.8% of its energy). Nothing else leaves within 691 fs. No bond is left broken or new.", "r²SCAN": 26.8, "PBEsol": 26.6, "RPBE": 27.4}]}, {"quantity": "the projectile's greatest depth beneath the host's highest atom, in Å", "methods_and_checks": ["Each value is from one trajectory of a neutral atom into a slab at rest, by Born–Oppenheimer dynamics in VASP in the functional that is named. In r²SCAN this method passed our check against measured scattering and trapping of noble gases on Pt and W, which doesn't test damage or sputtering."], "members": [{"member": "a point 0.1 Å from the highest W atom", "r²SCAN": -1.26}, {"member": "a point 0.1 Å from the middle of the widest gap between the top atoms", "r²SCAN": 0.86}, {"member": "point 1 of an evenly scattered sequence", "r²SCAN": -0.75}, {"member": "point 2 of an evenly scattered sequence", "r²SCAN": 0.81, "PBEsol": 0.81, "RPBE": 0.84}]}, {"quantity": "the greatest kinetic energy of any of the slab's atoms, in eV", "methods_and_checks": ["Each value is from one trajectory of a neutral atom into a slab at rest, by Born–Oppenheimer dynamics in VASP in the functional that is named. In r²SCAN this method passed our check against measured scattering and trapping of noble gases on Pt and W, which doesn't test damage or sputtering."], "members": [{"member": "a point 0.1 Å from the highest W atom", "r²SCAN": 24.71}, {"member": "a point 0.1 Å from the middle of the widest gap between the top atoms", "r²SCAN": 13.71}, {"member": "point 1 of an evenly scattered sequence", "r²SCAN": 12.88}, {"member": "point 2 of an evenly scattered sequence", "r²SCAN": 14.3, "PBEsol": 15.38, "RPBE": 14.03}]}, {"quantity": "the potential energy at the step with the greatest force on the projectile, in eV", "methods_and_checks": ["Single points in VASP on structures from one r²SCAN trajectory for each member, counted from the slab at rest and the projectile far away. All the methods share those structures, and what an impact leaves is partly chance, so their agreement doesn't make a jump between members a trend. No such energy has been checked against a measurement."], "members": [{"member": "a point 0.1 Å from the highest W atom", "r²SCAN": 41.95, "r²SCAN+rVV10": 41.75, "PBEsol": 40.83, "RPBE": 42.75}, {"member": "a point 0.1 Å from the middle of the widest gap between the top atoms", "r²SCAN": 32.6, "r²SCAN+rVV10": 32.32, "PBEsol": 30.95, "RPBE": 33.81}, {"member": "point 1 of an evenly scattered sequence", "r²SCAN": 29.31, "r²SCAN+rVV10": 29.1, "PBEsol": 28.14, "RPBE": 30.17}, {"member": "point 2 of an evenly scattered sequence", "r²SCAN": 33.4, "r²SCAN+rVV10": 33.12, "PBEsol": 31.74, "RPBE": 34.61}], "agreement": {"margin": 0.2, "all methods": {"on_each_member's_sign": {"agree": 4, "disagree": 0}, "on_each_pair's_order": {"agree": 6, "disagree": 0}}, "r²SCAN+rVV10 against r²SCAN": {"on_each_member's_sign": {"agree": 4, "disagree": 0}, "on_each_pair's_order": {"agree": 6, "disagree": 0}, "mean_difference": -0.243, "mean_absolute_difference_as_percent_of_the_mean_size": 0.7, "mean_absolute_difference_in_changes_between_members_as_percent_of_their_mean_size": 0.8}, "PBEsol against r²SCAN": {"on_each_member's_sign": {"agree": 4, "disagree": 0}, "on_each_pair's_order": {"agree": 6, "disagree": 0}, "mean_difference": -1.4, "mean_absolute_difference_as_percent_of_the_mean_size": 4.1, "mean_absolute_difference_in_changes_between_members_as_percent_of_their_mean_size": 5.4}, "RPBE against r²SCAN": {"on_each_member's_sign": {"agree": 4, "disagree": 0}, "on_each_pair's_order": {"agree": 6, "disagree": 0}, "mean_difference": 1.02, "mean_absolute_difference_as_percent_of_the_mean_size": 3.0, "mean_absolute_difference_in_changes_between_members_as_percent_of_their_mean_size": 4.1}}}]}